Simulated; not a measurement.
{"formula": "SrIrAl3", "space_group": "Imma", "property": "orbital make-up of the electronic states", "method": {"name": "r²SCAN, with Löwdin's projections of the states", "program": "our DFT code", "known_error": "In our tests on 61 crystals, our DFT code and VASP agreed within 0.05 eV on a centre and 1 point on a share nine times in ten, but another choice of orbitals often changes a share by 10 to 60% of itself, and typically moves a centre by 0.1 eV, or by 0.3 for an early metal's d and 0.7 for a metal's p."}, "notes": ["Our DFT code projects the states on free atoms' orbitals, made orthogonal by Löwdin's method, and our own script averages over energy, so counts and shares are approximate.", "A shell's centre is the mean energy of the middle 80% of its filled states, over all its element's atoms, and its marks are the means around their 10% and 90% points. Its count includes its share of the bonds, so a formally empty shell has one too.", "Energies are from the Fermi level, and states are counted down to −12 eV, or −17 for Al 3p. A shell may have gaps between its marks, so its centre is a mean and needn't be a level. Weight in a distant band can pull a mark far out, and the centre too.", "Densities of states are of both spins, and are converged to about 5%, except beside narrow peaks and in dips. Those at the Fermi level are averaged over about 0.1 eV, so beside a steep edge they take in its tail.", "The rest of the states lies in shells that aren't named, such as most elements' outer s, or in no orbital, as between the atoms. Most metals' empty p shells aren't projected on, so their neighbours' counts and shares take in part of that weight.", "The empty d shell of Sr is projected on for the shares, and not for the counts.", "The d shell of Sr is wide enough to take in part of the neighbours' states, so its weight at the Fermi level can be too high.", "These states are calculated without spin–orbit coupling, which would split Ir 5d."], "structure": {"cell": {"a": 6.191, "b": 9.609, "c": 7.202}, "sites": [["Sr", "4e", 0, 0.25, 0.4003], ["Ir", "4a", 0, 0, 0], ["Al", "4e", 0, 0.25, 0.9161], ["Al", "8g", 0.25, 0.553, 0.25]], "relaxed_in": "r²SCAN", "starting_structure": "a guess, made by putting other elements into a known structure and scaling its cell"}, "values": {"filled_shells": {"Ir 5d": {"electrons_per_atom": 8.3, "centre_eV": -3.5, "lower_mark_eV": -5.1, "upper_mark_eV": -1.8}, "Al 3p": {"electrons_per_atom": 2.3, "centre_eV": -3.2, "lower_mark_eV": -7.0, "upper_mark_eV": -0.6}}, "states_at_the_fermi_level_per_eV_per_atom": 0.27, "mean_states_per_eV_per_atom_in_ranges_from_the_fermi_level": {"−1.5 to 0 eV": 0.4, "−0.3 to 0 eV": 0.36, "0 to 0.3 eV": 0.28, "0 to 1.5 eV": 0.34}, "shares_at_the_fermi_level_percent": {"Al 3p": 50, "Ir 5d": 23, "Sr 4d": 12, "the rest": 14}, "states_at_the_fermi_level_per_eV_per_atom_of_its_element": {"Sr 4d": 0.16, "Ir 5d": 0.32, "Al 3p": 0.23}}, "ground_state": {"method": "r²SCAN", "program": "our DFT code", "energy_above_hull_meV_per_atom": 70, "magnetic_order": "none"}, "notes_on_the_results": {"notes": ["Within 1.5 eV of the Fermi level the density of states, per eV and atom and averaged over about 0.1 eV, is highest (0.54) at −0.70 eV. Within 1.5 eV of the Fermi level it is lowest (0.24) at +0.45 eV."]}, "run_times": {"this_property": ["Our DFT code, r²SCAN single point with density of states, 2 runs (10 atoms, 8×8×8 k-mesh, 14×14×14 k-mesh for the density of states): 29 to 33 s each on 16 vCPUs (AMD EPYC).", "Of these, the runs added for the analysis of the shells (methods run: r²SCAN) used 8.8 vCPU-minutes.", "Of these, the runs added for the analysis of the Fermi level (methods run: r²SCAN) used 7.7 vCPU-minutes.", "A calculation may also rest on runs that weren't added for it."]}}